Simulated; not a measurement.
{"formula": "Y6Mg5Ge", "space_group": "Cmmm", "property": "Bader charges", "method": {"name": "r²SCAN, with Bader's analysis of the density", "program": "our DFT code", "known_error": "In our tests on over 100 crystals, our DFT code's and VASP's mean charges of an element differed by 0.01 e in the median, and by about 0.3 e at most, in perchlorates, where our DFT code's match a calculation with all the electrons."}, "notes": ["Sites are numbered by element in the order of the structure's list, and are given only where an element's atoms differ by 0.05 e or more.", "A Bader charge is not an oxidation state: in a salt it's usually smaller, and in an alloy it also counts how the atoms share the space.", "Our own script averages the atoms' charges, and gives any maximum of the density on a bond between two like atoms of a non-metal or metalloid to those atoms.", "Electrons between the atoms, as in an electride, count as an atom's unless the density has a maximum there."], "values": {"mean_charges_e": {"Y": 1.08, "Mg": -0.82, "Ge": -2.41}, "charges_of_unlike_sites_e": {"Y1": 1.14, "Y2": 1.06, "Mg1": -1.0, "Mg2": -0.69, "Mg3": -0.85}, "mean_basin_volumes_Å3": {"Y": 22.3, "Mg": 28.9, "Ge": 39.0}}, "structure": {"cell": {"a": 5.319, "b": 16.011, "c": 7.445}, "sites": [["Y", "4k", 0, 0, 0.2628], ["Y", "8n", 0, 0.341, 0.2569], ["Mg", "2b", 0.5, 0, 0], ["Mg", "4i", 0, 0.169, 0], ["Mg", "4j", 0, 0.1771, 0.5], ["Ge", "2c", 0.5, 0, 0.5]], "relaxed_in": "r²SCAN", "starting_structure": "a guess, made by putting other elements into a known structure and scaling its cell"}, "ground_state": {"method": "r²SCAN", "program": "our DFT code", "energy_above_hull_meV_per_atom": 61, "magnetic_order": "none"}, "run_times": {"this_property": ["Our DFT code, r²SCAN single point with Bader charges (12 atoms, 320 k-points): 15 s on 16 vCPUs (Intel Xeon)."]}}